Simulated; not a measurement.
{"property": "local vibrational modes of a defect", "host": "β-Si₃N₄", "formula": "Si3N4", "defect": "an interstitial Si", "symbol": "Si_i", "charge": "+3", "space_group_of_the_host": "P6_3/m", "series": ["Local modes of an interstitial atom in β-Si₃N₄", "Local modes of Si_i in β-Si₃N₄, by charge", "Local modes of Si_i(+3) across hosts"], "method": "Every value is calculated by DFT, and not measured, in the plane-wave PAW program VASP 6.6.1, and is in the meta-GGA r²SCAN unless it's under another method's name. The cell has 84 sites, on the lattice of r²SCAN in our DFT code, with one mean-value k-point, a cutoff of 500 eV and the PAW files N_GW_new and Si. Its charge has a uniform background, and its forces no correction for that. Each run began with a rough one in PBEsol, from neutral atoms, whose mismatch in charge can set off a BRMIX warning there. The form and spin that it starts from were the lowest at this charge in HSE06, in a search of many sites, shapes and spins in our DFT code, in which this charge is stable for some Fermi levels. That leaves out states whose carrier spreads into the host's bands. Such a search misses a lower form in about 4% of cases. r²SCAN relaxed that start, and moved the light atom (Si#1) by ±0.02 Å along three axes. The other force constants began as the perfect supercell's in r²SCAN, with guessed springs for new bonds. Those that a local mode needs were then calculated, by further moves along it, until at least 95% of it lay along calculated moves. That analysis is by our own code. To compare methods, the screened hybrid HSE06 and the GGAs PBEsol and RPBE were each set to relax the defect in that cell, and to move it there along the highest of those modes, up to three (only the highest of a degenerate set), allowing for a small change in their shape. All keep that one lattice. Each method's own would change its values. There is no dispersion term, spin–orbit coupling, temperature or zero-point expansion of the lattice.", "lab_check": "For modes of heavier atoms, r²SCAN passed a check against 45 measured lines in semiconductors, with none in an oxide. It found no mode for one. Its harmonic values of the rest were 2.0% off on average and 9% at worst, and its changes between defects in one host were 8% off, with the right sign in 269 of the 270 that were over 3%. HSE06 was about 2% off, and PBEsol and RPBE 3 to 4% too low. Over both H and heavier atoms, 45 isotope shifts were 4.6% off. Most of the measured lines were read in abstracts, reviews and tables, and no mode in a gap of the host's bands was among them.", "known_error": "In 95 defects in oxides, nitrides and other crystals with wide gaps, a cell of about twice this size changed local modes by 0.5% on average and 2.6% at most, but for one that relaxed otherwise. A 2×2×2 k-mesh changed those of about 120 defects by 0.2% on average and 3% at most. Harder PAW files at 950 eV changed 115 defects' modes by 0.5% on average and 7% at most. Moving every atom changed three defects' by at most 0.2%. A mode near a band's edge can count as local in one cell and not in another, and one can be missed if it's weakly localised, above all in a gap, or if it lies mostly on a displaced neighbour. Under 1,000 cm⁻¹ HSE06's values, which come from its forces, are now and then rough. ", "definitions": "A local mode here lies outside the perfect crystal's phonon bands (over 1% above their top, or in a gap and 2.5% clear of them), and has at least 30% of its kinetic energy on the light atoms and their neighbours. The defect's other atoms may have modes of their own, which are given apart, and only where they were calculated and lie over 2% above the bands. The point group is that of the atoms within about 3 Å of the defect, to 0.05 Å. Modes that it makes degenerate are given as one, at their mean, since the cell's shape and its k-points can split them, and can lower the point group too. Wavenumbers are harmonic unless they're called anharmonic, and are for each element's commonest isotope. Whether a mode shows in infrared absorption or Raman scattering isn't calculated. A light atom's force constants and own wavenumbers are with every other atom held, along its three principal axes, and aren't lines of a spectrum. Its quartiles are those of the wavenumbers among which its kinetic energy along that axis is shared once all atoms move. Inside the host's bands these are rough, since they rest mostly on the perfect crystal's force constants, and are no sharp lines. A small v is a vacancy.", "notes": ["In the search this charge was not stable in r²SCAN, so it may not occur in equilibrium.", "The partly guessed force constants suggest a further mode above the host's bands, on the defect's other atoms, and higher than the local modes. It wasn't calculated, and may be false."], "structure_in_r²SCAN": {"shape": "One Si lies between the sites, with 4 N at 1.64 to 1.81 Å and 2 Si at 2.44 to 2.46 Å. One Si lies between the sites, with 3 N at 1.74 to 1.94 Å and 1 Si at 2.46 Å. A 4-fold site of Si is empty, 1.05 Å from the Si and 1.70 Å from the Si. Those two atoms are 2.46 Å apart.", "point_group": "Cs", "atoms_Å": {"Si#1": "0.000 0.000 0.000", "N#2": "-0.022 -1.743 0.003", "N#3": "1.394 0.201 1.329", "N#4": "1.395 0.202 -1.329", "Si#5": "2.436 -0.339 -0.002", "N#6": "4.049 0.483 -0.011"}, "largest_force_left_eV/Å": 0.009}, "electrons_in_r²SCAN": {"net_spin_μB": 1, "moments_in_the_atoms'_spheres_μB": {"Si#1": 0.29, "N#2": 0.12}, "least_gap_within_one_spin_at_the_k_point_eV": 2.04, "energies_of_other_net_spins_above_it_unrelaxed_eV": {"3 μB": 4.07}}, "top_of_the_host's_phonon_bands_in_r²SCAN": "1121 cm⁻¹, from the force constants of a perfect cell of 168 sites. Those lack the long-range field of the longest longitudinal optical waves, which may lie higher, or in a gap. Without that field a gap among the optical bands can also close, and a mode in it then isn't listed.", "local_modes": [{"r²SCAN_wavenumber_cm⁻¹": 778, "degeneracy": 1, "lies": "in the gap between the host's phonon bands, from 735 to 854 cm⁻¹, but so near them that the longest longitudinal optical waves, which the cell lacks, may reach it", "motion": "It's mostly a motion of other atoms, with under a tenth of its kinetic energy on Si#1.", "shares_of_its_kinetic_energy": {"N#3": 0.4, "N#4": 0.18, "Si#5": 0.14, "N#6": 0.07}, "moves_for_a_longest_of_1": {"Si#1": "-0.03 0.02 -0.08", "N#2": "0.06 0.04 0.06", "N#3": "-0.35 0.15 0.92", "N#4": "0.33 -0.34 0.48", "Si#5": "0.10 0.10 -0.40", "N#6": "-0.24 -0.36 0.01"}, "changes_of_bonds_with_those_moves": {"Si#1–N#3": 0.47, "Si#1–N#4": -0.17, "Si#1–Si#5": 0.12}, "isotopes_in_r²SCAN": [{"change": "¹⁵N in place of ¹⁴N at N#3", "wavenumber_cm⁻¹": 767, "shift_cm⁻¹": -11.0}], "by_method_cm⁻¹": {"r²SCAN": 778, "HSE06": 784, "PBEsol": 772, "RPBE": 774, "r²SCAN with harder PAW files at 950 eV": 779}, "methods'_range_as_%_of_their_mean": 1.4}, {"r²SCAN_wavenumber_cm⁻¹": 760, "degeneracy": 1, "lies": "in the gap between the host's phonon bands, from 735 to 854 cm⁻¹, but so near them that the longest longitudinal optical waves, which the cell lacks, may reach it", "motion": "It's mostly a motion of other atoms, with under a tenth of its kinetic energy on Si#1.", "shares_of_its_kinetic_energy": {"N#6": 0.28, "N#3": 0.18, "N#4": 0.17, "Si#5": 0.04}, "moves_for_a_longest_of_1": {"Si#1": "0.03 0.09 -0.01", "N#2": "0.16 0.13 0.01", "N#3": "0.12 -0.67 0.43", "N#4": "0.17 -0.69 -0.33", "Si#5": "-0.28 -0.03 -0.03", "N#6": "0.52 0.85 0.00"}, "changes_of_bonds_with_those_moves": {"Si#1–N#3": 0.29, "Si#1–N#4": 0.24, "Si#1–Si#5": -0.29}, "by_method_cm⁻¹": {"r²SCAN": 760, "HSE06": 766, "PBEsol": 751, "RPBE": 756, "r²SCAN with harder PAW files at 950 eV": 763}, "methods'_range_as_%_of_their_mean": 1.9}], "light_atoms_in_r²SCAN": [{"atom": "Si#1", "neighbours_Å": {"N#2": 1.743, "N#3": 1.936, "N#4": 1.938, "Si#5": 2.46}, "principal_axes": [{"axis": "-0.31 -0.95 0.00", "force_constant_eV/Å²": 24.5, "own_wavenumber_cm⁻¹": 488, "quartiles_cm⁻¹": [210, 350, 610]}, {"axis": "-0.95 0.31 0.00", "force_constant_eV/Å²": 18.1, "own_wavenumber_cm⁻¹": 419, "quartiles_cm⁻¹": [240, 390, 500]}, {"axis": "0.00 0.00 1.00", "force_constant_eV/Å²": 9.88, "own_wavenumber_cm⁻¹": 310, "quartiles_cm⁻¹": [180, 240, 340]}]}], "bonds_by_method_Å": {"Si#1–N#2": {"r²SCAN": 1.743, "HSE06": 1.742, "PBEsol": 1.769, "RPBE": 1.77, "r²SCAN with harder PAW files at 950 eV": 1.746}}, "host_crystal": {"primitive_cell_Å": ["0.0000 0.0000 -2.9061", "3.8027 -6.5865 0.0000", "-7.6055 0.0000 0.0000"], "supercell_matrices": {"84 sites": [[2, 1, 0], [2, -1, -1], [-2, 0, -1]]}}, "run_times": ["r²SCAN relaxation, force constants and local modes, in VASP, in the small cell (85 atoms): 6,629 s on 16 vCPUs (Intel Xeon).", "HSE06 relaxation and displacements, in VASP, in the small cell (85 atoms): 1,707 s on 32 vCPUs (AMD EPYC).", "PBEsol relaxation and displacements, in VASP, in the small cell (85 atoms): 302 s on 16 vCPUs (Intel Xeon).", "RPBE relaxation and displacements, in VASP, in the small cell (85 atoms): 356 s on 16 vCPUs (Intel Xeon).", "r²SCAN relaxation and displacements, in VASP, in the small cell, with harder PAW files at 950 eV (85 atoms): 6,551 s on 16 vCPUs (AMD EPYC).", "r²SCAN single point at another spin, in VASP, in the small cell (85 atoms): 159 s on 16 vCPUs (AMD EPYC)."]}